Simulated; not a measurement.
{"formula": "Ba2Al6O11", "space_group": "Pnnm", "property": "band gap", "method": {"name": "HSE06, without phonons or spin–orbit coupling, but for the values that name the coupling", "program": "dft"}, "notes": ["Coordinates of k are in the reciprocal axes of the conventional cell."], "values": {"band_gap_eV": 5.97, "gap_type": "indirect, but nearly direct", "valence_top_at": "zone-boundary point k = (0, 0, 0.5)", "conduction_bottom_at": "Γ", "least_direct_gap_eV": 5.99, "least_direct_gap_at": "Γ", "band_gap_with_spin_orbit_eV": 5.97}, "structure": {"cell": {"a": 4.923, "b": 22.766, "c": 8.483}, "sites": [["Ba", "4g", 0.0305, 0.1558, 0], ["Ba", "4g", 0.3936, 0.6386, 0], ["Al", "2a", 0, 0, 0], ["Al", "2c", 0, 0.5, 0], ["Al", "4e", 0, 0, 0.3327], ["Al", "8h", 0.011, 0.4274, 0.3194], ["Al", "8h", 0.1129, 0.2869, 0.2039], ["O", "4g", 0.0649, 0.2953, 0], ["O", "4g", 0.3274, 0.4579, 0], ["O", "4g", 0.3338, 0.0565, 0], ["O", "8h", 0.011, 0.3501, 0.3058], ["O", "8h", 0.0365, 0.7792, 0.2644], ["O", "8h", 0.1519, 0.9538, 0.1626], ["O", "8h", 0.1763, 0.5461, 0.1601]], "relaxed_in": "r²SCAN", "starting_structure": "a guess, made by putting other elements into another crystal's structure, and relaxing or resizing it with learned potentials"}, "ground_state": {"method": "r²SCAN", "program": "dft", "energy_above_hull_meV_per_atom": 0, "band_gap_eV": 4.99, "magnetic_order": "none"}, "notes_on_the_results": {"notes": ["Spin–orbit coupling doesn't change the gap in r²SCAN on this structure, and so is taken not to change HSE06's."], "on_the_method": {"known_error": "In our tests on crystals other than halides to which it gave 4 to 6 eV, HSE06 missed 14 measured band gaps by 0.4 eV on average, nearly always too narrow, and 28 edges of absorption by as much, either way."}}, "run_times": {"this_property": ["HSE06 single point with band energies (76 atoms, 8 k-points, bands at 4 k-points): 66 s on 32 vCPUs (AMD EPYC).", "r²SCAN+SOC single point with band energies (76 atoms, 15 k-points, with a search for the band edges over many further k-points): 81 s on 16 vCPUs (AMD EPYC).", "Together these used 57 vCPU-minutes.", "Of these, the runs added for a study of the band edges with spin–orbit coupling (methods run: r²SCAN+SOC) used 22 vCPU-minutes.", "A calculation may also rest on runs that weren't added for it."]}}